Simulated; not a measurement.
{"formula": "Ra2Al2O5", "space_group": "Ima2", "property": "orbital make-up of the electronic states", "method": {"name": "r²SCAN, with Löwdin's projections of the states", "program": "our DFT code", "known_error": "In our tests on 61 crystals, our DFT code and VASP agreed within 0.05 eV on a centre and 1 point on a share nine times in ten, but another choice of orbitals often changes a share by 10 to 60% of itself, and typically moves a centre by 0.1 eV, or by 0.3 for an early metal's d and 0.7 for a metal's p."}, "notes": ["Our DFT code projects the states on free atoms' orbitals, made orthogonal by Löwdin's method, and our own script averages over energy, so counts and shares are approximate.", "A shell's centre is the mean energy of the middle 80% of its filled states, over all its element's atoms, and its marks are the means around their 10% and 90% points. Its count includes its share of the bonds, so a formally empty shell has one too.", "What a shell has below the lowest energy that is counted, as in the 2s bands of N, O and F, is left out, so its count can be short.", "Energies are from the valence-band top, and states are counted down to −12 eV. A shell may have gaps between its marks, so its centre is a mean and needn't be a level. Weight in a distant band can pull a mark far out, and the centre too.", "The shares of the highest filled and the lowest empty state are means over any states that are degenerate with them. Those within 0.3 eV can differ, since a flatter band nearby can outweigh that state.", "The empty d shell of Ra is projected on for the shares, and not for the counts.", "The d shell of Ra is wide enough to take in part of the neighbours' states, so its weight in the filled states can be too high.", "The values leave out spin–orbit coupling.", "The remaining notes are on the crystal's structure and ground state.", "Nearly all the compounds of Ra from which the hull is built are copies of like elements' compounds, so a missing competing phase is likelier than usual.", "The gap in r²SCAN is typically 20 to 30% too narrow, by our tests."], "caution": "Some of these results are doubtful; see the notes after them.", "structure": {"cell": {"a": 14.656, "b": 6.085, "c": 5.891}, "sites": [["Ra", "8c", 0.12, 0.0145, 0], ["Al", "4a", 0, 0, 0.5246], ["Al", "4b", 0.25, 0.586, -0.0059], ["O", "4b", 0.25, 0.7467, 0.2459], ["O", "8c", 0.0066, 0.7349, 0.2269], ["O", "8c", 0.1392, 0.0329, 0.4898]], "relaxed_in": "r²SCAN", "starting_structure": "a guess, made by putting other elements into a known structure and scaling its cell"}, "values": {"filled_shells": {"Al 3p": {"electrons_per_atom": 0.8, "centre_eV": -3.64, "lower_mark_eV": -8.0, "upper_mark_eV": -1.6}, "O 2p": {"electrons_per_atom": 5.3, "centre_eV": -1.92, "lower_mark_eV": -4.9, "upper_mark_eV": -0.3}}, "shares_within_0.3_eV_of_the_valence_band_top_percent": {"O 2p": 91, "Ra 6d": 2, "Al 3p": 1, "the rest": 6}, "shares_within_0.3_eV_of_the_conduction_band_bottom_percent": {"Ra 6d": 25, "Al 3p": 9, "O 2p": 7, "the rest": 59}, "shares_of_the_highest_filled_state_percent": {"O 2p": 92, "Ra 6d": 1, "Al 3p": 1, "the rest": 6}, "shares_of_the_lowest_empty_state_percent": {"Ra 6d": 23, "Al 3p": 8, "O 2p": 4, "the rest": 65}}, "ground_state": {"method": "r²SCAN", "program": "our DFT code", "energy_above_hull_meV_per_atom": 210, "magnetic_order": "none"}, "notes_on_the_results": {"notes": ["The rest of the states lies in shells that aren't named, such as most elements' outer s, or in no orbital, as between the atoms. At the conduction-band bottom it is so large that the named shells are a poor description. Most metals' empty p shells aren't projected on, so their neighbours' counts and shares take in part of that weight.", "The remaining notes are on the crystal's structure and ground state.", "The crystal's relaxation moved far from the starting structure."]}, "run_times": {"this_property": ["Our DFT code, r²SCAN single point with density of states, 2 runs (18 atoms, 5×5×5 k-mesh, 10×10×10 k-mesh for the density of states): 46 s to 2.2 min each on 16 vCPUs.", "Of these, the runs added for the analysis of the shells (methods run: r²SCAN) used 12 vCPU-minutes.", "Of these, the runs added for the analysis of the band edges (methods run: r²SCAN) used 36 vCPU-minutes.", "A calculation may also rest on runs that weren't added for it."]}}